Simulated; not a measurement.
{"material": "R3m NiS(02-21) on F-43m CdTe(110)", "family": "metals on semiconductors and insulators", "design": {"substrate": "CdTe", "film": "NiS", "fit": 1}, "method": "One abrupt interface between two stoichiometric slabs in vacuum, at 0 K, with the film strained to the substrate. Each crystal was relaxed beforehand in r²SCAN+rVV10 in VASP. The learned potential PET-MAD ranked its faces and endings, and with D3 chose the arrangement, and but for a ferromagnet set the film's thinning and inner displacements and each slab's far face, which DFT holds as they are. r²SCAN+rVV10 in our DFT code (PAW, 480 eV, dipole correction) relaxed up to 6 Å on each side of the interface, and the same atoms of each slab alone, for up to three pairs of endings. The values are those of the pair with the highest work of separation less what its two cuts cost in the potential. Band edges are those of the unstrained bulk crystals in HSE06, plus any spin–orbit shift from r²SCAN in VASP, lined up by the atoms' potentials in each slab's middle, and followed to the interface along any field there.", "check_against_measurements": {"summary": "The barriers were compared with published measurements on 249 pairs, whatever face was measured and with a pair's two barriers related by its measured gap, and were 0.45 eV off for electrons and 0.53 for holes (root mean square), with the largest misses on wide gaps. Their differences between two substrates under one metal beat predicting none, though for electrons only narrowly without the gaps of over 5 eV, but those between two metals on one substrate didn't: they were 0.44 eV off against 0.38, though 70% of those measured at 0.2 eV or more had the right sign. The works were compared with those of 62 pairs, mostly from liquid drops on ceramics or glass and then raised by 28% (the median by which the solid metals' calculated surface energies exceed their liquids' measured surface tensions), and were 0.76 J/m² too high on average, most of all on nitrides, SiC and diamond, and their differences were worse than predicting none (1.04 against 0.54 J/m²). The dipole is unchecked. Where two metals' barriers were calculated to differ by 0.65 eV or more, the measured difference was typically a third of that, so a ranking of metals is the calculation's, and may not hold in real contacts. The 25 electron barriers that were calculated at 0.6 eV or less, with 1.5 eV or more for holes, were 0.5 eV too low on average. About a fifth of the library was added after this comparison: most of its magnets, ordered alloys and semimetals, every crystal of over 24 atoms, and those with Pr, Nd or a noble gas. Eleven electron barriers with those metals, seven of them Cr's, were then 0.77 eV off, or 0.43 without Cr on BN, which was 2.2 eV too low. Three more were stopped unfinished.", "properties": {"electron barrier": {"bar": "missed, with an error in a change of substrate of 0.63 eV, against a bar of 0.40 and 1.31 for predicting no change", "least_change_taken_as_resolved": "0.65 eV"}, "hole barrier": {"bar": "missed, with an error in a change of substrate of 0.80 eV, against a bar of 0.40 and 1.71 for predicting no change", "least_change_taken_as_resolved": "0.8 eV"}}, "failed": {"a barrier's change between two metals on one substrate": "an error of 0.44 eV, against a bar of 0.40 and 0.38 for predicting no change", "work of separation": "an error in a change of 1.04 J/m², against a bar of 0.45 and 0.54 for predicting no change"}}, "known_limit": "Against measurements of liquid metals on crystals with a gap, this method's works of separation did worse than predicting no change. They are those of ideal, clean faces, and can be many times the measured ones, above all on diamond, SiC and nitrides. Our DFT code often warns that a k-mesh, which is shifted off Γ, lacks the crystal's symmetry. For 107 bulk crystals with that warning, the HSE06 gaps were within 0.1 eV of VASP's. Its effect on the slabs is untested.", "warnings": ["Nothing tests whether the two crystals would react, or whether this interface could be grown. Other faces, endings or oxygen contents can give very different values."], "caution": "Some of these results are doubtful; see the notes after them.", "substrate": {"formula": "CdTe", "space_group": "F-43m", "lattice_lengths_A": [6.527, 6.527, 6.527], "face": "(110)", "cells_in_the_ending": 1, "outer_planes_before_relaxing": "CdTe, CdTe at 2.3 Å", "hse06_gap_eV": 1.29, "spin_orbit_coupling_included": true, "bare_ionisation_energy_eV": 5.45, "bare_electron_affinity_eV": 4.16}, "film": {"formula": "NiS", "space_group": "R3m", "lattice_lengths_A": [9.471, 9.471, 3.118], "face": "(02-21)", "cells_in_the_ending": 1, "outer_planes_before_relaxing": "Ni, S₂ at 0.9 Å, Ni₂ at 1.2 Å, S at 1.7 Å", "bare_work_function_eV": 5.35}, "fit": "2 cells of NiS(02-21) on 2 of CdTe(110), with [01-1-4] along [001], in 60.2 Å² and 100 atoms; the film is strained by −2.5% and −5.0% in the plane and +4.2% along its normal", "values": {"electron_barrier_eV": 0.6, "hole_barrier_eV": 0.69, "work_of_separation_J_per_m2": 0.47, "shortest_distance_across_A": 2.58, "interface_dipole_eV": 0.59}, "standard_errors": {}, "definitions": {"electron_barrier_eV": "The substrate's conduction edge less the Fermi level.", "hole_barrier_eV": "The Fermi level less the substrate's valence edge.", "work_of_separation_J_per_m2": "The energy to part the interface into two relaxed slabs, with the film still strained.", "shortest_distance_across_A": "The shortest distance between an atom of the substrate and one of the film.", "interface_dipole_eV": "How far joining raises the film's levels against the substrate's, from where a common vacuum level puts them."}, "search": ["the learned potential PET-MAD, with D3's dispersion, relaxed 32 placings, and has a work of separation of 0.49 J/m² for this one", "CdTe ends, before relaxing and in one cell of its face, in CdTe, CdTe at 2.3 Å", "NiS ends, before relaxing and in one cell of its face, in Ni, S₂ at 0.9 Å, Ni₂ at 1.2 Å, S at 1.7 Å"], "other_endings": [], "bonding": "shortest distance across 2.58 Å (Ni–Te, the film's atom first); contacts within 1.17 times their covalent radii and 0.7 Å of both atoms' shortest: Ni–Te 3.3 per nm² at 2.58–3.02 Å, S–Cd 3.3 per nm² at 2.60–2.82 Å", "structure": {"cell_A": [[0.0, 6.527, 0.0], [-9.23, 0.0, 0.0], [0.0, 0.0, 48.0]], "symbols": "Cd Te Cd Te Cd Te Cd Te Cd Te Cd Te Cd Te Cd Te Cd Te Cd Te Cd Te Cd Te Cd Te Cd Te Cd Te Cd Te Cd Te Cd Te Cd Te Cd Te S Ni Ni S S Ni S Ni Ni S S Ni S Ni Ni S S Ni S Ni Ni S S Ni S Ni Ni S S Ni S Ni Ni S S Ni S Ni Ni S S Ni S Ni Ni S S Ni S Ni Ni S S Ni S Ni Ni S S Ni", "substrate_atoms": 40, "positions_from_the_learned_potential_A": [[-2.31, 3.73, 7.46], [-4.62, 5.04, 6.65], [-4.62, 6.46, 9.07], [-2.31, 1.58, 9.2], [-2.31, 3.26, 11.47], [-4.62, 4.9, 11.47], [-4.62, 6.53, 13.77], [-2.31, 1.63, 13.77], [-2.31, 3.26, 16.08], [-4.62, 4.9, 16.08], [-4.62, 0.0, 18.39], [-2.31, 1.63, 18.39], [-2.31, 3.26, 20.7], [-4.62, 4.9, 20.7], [-4.62, 0.0, 23.0], [-2.31, 1.63, 23.0], [-2.3, 3.22, 25.4], [-4.64, 4.82, 25.25], [-4.87, 0.31, 27.12], [-2.28, 1.41, 27.55], [-6.93, 3.73, 7.46], [-0.0, 5.04, 6.65], [-0.0, 6.46, 9.07], [-6.93, 1.58, 9.2], [-6.92, 3.26, 11.47], [0.0, 4.9, 11.47], [-9.23, 6.53, 13.77], [-6.92, 1.63, 13.77], [-6.92, 3.26, 16.08], [-9.23, 4.9, 16.08], [0.0, 0.0, 18.39], [-6.92, 1.63, 18.39], [-6.92, 3.26, 20.7], [0.0, 4.9, 20.7], [0.0, 0.0, 23.0], [-6.92, 1.63, 23.0], [-7.01, 3.3, 25.25], [-0.05, 4.92, 25.32], [-9.03, 0.08, 27.53], [-7.04, 1.98, 27.7], [-2.08, 0.48, 41.35], [-0.87, 5.43, 40.64], [-3.3, 5.43, 40.63], [-8.26, 6.5, 40.67], [-5.13, 6.5, 40.67], [-2.08, 1.97, 39.74], [-2.08, 5.33, 38.79], [-5.45, 0.35, 38.41], [-7.94, 0.35, 38.41], [-3.62, 1.44, 38.01], [-0.54, 1.44, 38.01], [-2.08, 0.18, 37.05], [-2.08, 3.6, 36.35], [-0.86, 1.88, 35.79], [-3.3, 1.87, 35.79], [-3.63, 6.21, 35.43], [-0.53, 6.21, 35.43], [-2.07, 4.94, 34.49], [-2.11, 1.87, 33.76], [-0.87, 0.15, 33.22], [-3.31, 0.09, 33.21], [-8.31, 1.26, 32.81], [-5.16, 1.14, 32.86], [-1.97, 3.31, 31.99], [-2.1, 0.19, 31.17], [-5.25, 1.85, 30.78], [-8.05, 1.7, 30.59], [-4.33, 3.44, 29.51], [-0.68, 2.9, 30.25], [-2.67, 2.05, 30.02], [-6.7, 3.74, 41.35], [-5.48, 2.16, 40.64], [-7.91, 2.16, 40.63], [-3.65, 3.23, 40.67], [-0.52, 3.23, 40.67], [-6.7, 5.23, 39.74], [-6.7, 2.06, 38.79], [-0.83, 3.61, 38.41], [-3.33, 3.61, 38.41], [-8.24, 4.71, 38.01], [-5.15, 4.71, 38.01], [-6.69, 3.45, 37.05], [-6.7, 0.34, 36.35], [-5.47, 5.14, 35.79], [-7.92, 5.14, 35.79], [-8.25, 2.95, 35.43], [-5.15, 2.95, 35.43], [-6.7, 1.66, 34.5], [-6.66, 5.14, 33.76], [-5.46, 3.33, 33.22], [-7.91, 3.41, 33.27], [-3.64, 4.43, 32.83], [-0.48, 4.54, 32.91], [-6.79, 0.02, 31.94], [-6.78, 3.31, 31.29], [-0.73, 5.04, 30.76], [-3.45, 5.06, 30.69], [-8.11, 5.99, 30.11], [-4.74, 6.53, 29.7], [-6.1, 4.97, 30.19]], "relaxed_positions_A": [[-2.31, 3.73, 7.46], [-4.62, 5.04, 6.65], [-4.62, 6.46, 9.07], [-2.31, 1.58, 9.2], [-2.31, 3.26, 11.47], [-4.62, 4.9, 11.47], [-4.62, 6.53, 13.77], [-2.31, 1.63, 13.77], [-2.31, 3.26, 16.08], [-4.62, 4.9, 16.08], [-4.62, 0.0, 18.39], [-2.31, 1.63, 18.39], [-2.31, 3.26, 20.7], [-4.62, 4.9, 20.7], [-4.62, 0.0, 23.0], [-2.31, 1.63, 23.0], [-2.31, 3.21, 25.41], [-4.65, 4.82, 25.25], [-4.91, 0.3, 27.14], [-2.31, 1.38, 27.53], [-6.93, 3.73, 7.46], [-0.0, 5.04, 6.65], [-0.0, 6.46, 9.07], [-6.93, 1.58, 9.2], [-6.92, 3.26, 11.47], [0.0, 4.9, 11.47], [-9.23, 6.53, 13.77], [-6.92, 1.63, 13.77], [-6.92, 3.26, 16.08], [-9.23, 4.9, 16.08], [0.0, 0.0, 18.39], [-6.92, 1.63, 18.39], [-6.92, 3.26, 20.7], [0.0, 4.9, 20.7], [0.0, 0.0, 23.0], [-6.92, 1.63, 23.0], [-7.01, 3.29, 25.25], [-0.06, 4.9, 25.3], [-9.04, 0.05, 27.52], [-7.08, 1.98, 27.73], [-2.06, 0.52, 41.37], [-0.85, 5.46, 40.66], [-3.28, 5.47, 40.66], [-8.24, 6.54, 40.69], [-5.11, 6.54, 40.69], [-2.06, 2.01, 39.76], [-2.06, 5.37, 38.81], [-5.43, 0.38, 38.43], [-7.92, 0.38, 38.43], [-3.6, 1.48, 38.03], [-0.52, 1.48, 38.03], [-2.06, 0.22, 37.07], [-2.06, 3.64, 36.37], [-0.84, 1.92, 35.81], [-3.28, 1.91, 35.81], [-3.61, 6.25, 35.45], [-0.51, 6.25, 35.45], [-2.06, 4.98, 34.53], [-2.09, 1.89, 33.73], [-0.85, 0.16, 33.23], [-3.29, 0.11, 33.21], [-8.28, 1.27, 32.82], [-5.14, 1.17, 32.88], [-1.98, 3.32, 31.94], [-2.07, 0.18, 31.16], [-5.29, 1.83, 30.75], [-8.02, 1.67, 30.58], [-4.31, 3.45, 29.54], [-0.66, 2.88, 30.23], [-2.67, 2.04, 30.0], [-6.68, 3.78, 41.37], [-5.46, 2.2, 40.66], [-7.89, 2.2, 40.66], [-3.63, 3.27, 40.69], [-0.5, 3.27, 40.69], [-6.68, 5.27, 39.76], [-6.68, 2.1, 38.81], [-0.81, 3.65, 38.43], [-3.31, 3.65, 38.43], [-8.22, 4.75, 38.03], [-5.13, 4.75, 38.03], [-6.67, 3.48, 37.07], [-6.68, 0.38, 36.37], [-5.45, 5.18, 35.81], [-7.9, 5.18, 35.81], [-8.23, 2.99, 35.45], [-5.13, 2.99, 35.45], [-6.68, 1.7, 34.53], [-6.66, 5.16, 33.74], [-5.46, 3.36, 33.23], [-7.9, 3.41, 33.27], [-3.6, 4.44, 32.86], [-0.49, 4.54, 32.93], [-6.75, 0.03, 31.92], [-6.77, 3.32, 31.3], [-0.71, 5.0, 30.74], [-3.43, 5.08, 30.72], [-8.09, 5.97, 30.11], [-4.72, 6.51, 29.72], [-6.08, 4.97, 30.18]], "largest_force_eV_per_A": 0.019}, "notes_on_the_results": {"warnings": ["The interface has rearranged, moving an atom of S in NiS by 1.3 Å. The work includes that, and another search could end elsewhere."]}, "run_times": ["structure search with the learned potential PET-MAD and D3 (100 atoms): 191 s on 16 vCPUs (AMD EPYC).", "r²SCAN+rVV10 potentials and edges of a bulk crystal in our DFT code (2 atoms): 4 s on 16 vCPUs (AMD EPYC).", "HSE06 band edges of a bulk crystal in our DFT code (2 atoms): 9 s on 16 vCPUs (AMD EPYC).", "r²SCAN+rVV10 relaxation of a slab in our DFT code, 3 runs (40 to 100 atoms): 30 to 244 s each on 16 vCPUs (AMD EPYC).", "r²SCAN+rVV10 single point of a slab in our DFT code, 3 runs (40 to 100 atoms): 68 to 244 s each on 16 vCPUs (AMD EPYC, Intel Xeon)."]}